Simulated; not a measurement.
{"formula": "Ti3Pd5", "space_group": "Ibam", "property": "orbital make-up of the electronic states", "method": {"name": "r²SCAN, with Löwdin's projections of the states", "program": "our DFT code", "known_error": "In our tests on 61 crystals, our DFT code and VASP agreed within 0.05 eV on a centre and 1 point on a share nine times in ten, but another choice of orbitals often changes a share by 10 to 60% of itself, and typically moves a centre by 0.1 eV, or by 0.3 for an early metal's d and 0.7 for a metal's p."}, "notes": ["Our DFT code projects the states on free atoms' orbitals, made orthogonal by Löwdin's method, and our own script averages over energy, so counts and shares are approximate.", "A shell's centre is the mean energy of the middle 80% of its filled states, over all its element's atoms, and its marks are the means around their 10% and 90% points. Its count includes its share of the bonds, so a formally empty shell has one too.", "Energies are from the Fermi level, and states are counted down to −12 eV, or −17 for Ti 3d. A shell may have gaps between its marks, so its centre is a mean and needn't be a level. Weight in a distant band can pull a mark far out, and the centre too.", "Densities of states are of both spins, and are converged to about 5%, except beside narrow peaks and in dips. Those at the Fermi level are averaged over about 0.1 eV, so beside a steep edge they take in its tail.", "The rest of the states lies in shells that aren't named, such as most elements' outer s, or in no orbital, as between the atoms. Most metals' empty p shells aren't projected on, so their neighbours' counts and shares take in part of that weight."], "values": {"filled_shells": {"Ti 3d": {"electrons_per_atom": 2.7, "centre_eV": -2.25, "lower_mark_eV": -5.0, "upper_mark_eV": -0.3}, "Pd 4d": {"electrons_per_atom": 9.2, "centre_eV": -3.7, "lower_mark_eV": -5.2, "upper_mark_eV": -2.0}}, "states_at_the_fermi_level_per_eV_per_atom": 0.67, "mean_states_per_eV_per_atom_in_ranges_from_the_fermi_level": {"−1.5 to 0 eV": 0.61, "−0.3 to 0 eV": 0.63, "0 to 0.3 eV": 0.62, "0 to 1.5 eV": 1.11}, "shares_at_the_fermi_level_percent": {"Ti 3d": 63, "Pd 4d": 15, "the rest": 21}, "states_at_the_fermi_level_per_eV_per_atom_of_its_element": {"Ti 3d": 1.13, "Pd 4d": 0.16}}, "structure": {"cell": {"a": 5.408, "b": 10.898, "c": 8.275}, "sites": [["Ti", "4a", 0, 0, 0.25], ["Ti", "8j", 0.2041, 0.3528, 0], ["Pd", "4b", 0.5, 0, 0.25], ["Pd", "8g", 0, 0.244, 0.25], ["Pd", "8j", 0.2097, 0.1026, 0]], "relaxed_in": "r²SCAN", "starting_structure": "a guess, made by putting other elements into another crystal's structure, and relaxing or resizing it with learned potentials"}, "ground_state": {"method": "r²SCAN", "program": "our DFT code", "energy_above_hull_meV_per_atom": 3, "magnetic_order": "none"}, "notes_on_the_results": {"notes": ["Within 1.5 eV of the Fermi level the density of states, per eV and atom and averaged over about 0.1 eV, is highest (1.33) at +0.75 eV. Within 1.5 eV of the Fermi level it is lowest (0.46) at the lower end of that range."]}, "run_times": {"this_property": ["Our DFT code, r²SCAN single point with density of states (16 atoms, 8×8×8 k-mesh, 15×15×15 k-mesh for the density of states): 3.3 min on 16 vCPUs (Intel Xeon)."]}}